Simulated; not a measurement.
{"formula": "Sr6Se5", "space_group": "C2/m", "property": "Bader charges", "method": {"name": "r²SCAN+rVV10, with Bader's analysis of the density", "program": "our DFT code", "known_error": "In our tests on over 100 crystals, our DFT code's and VASP's mean charges of an element differed by 0.01 e in the median, and by about 0.3 e at most, in perchlorates, where our DFT code's match a calculation with all the electrons."}, "notes": ["A Bader charge is not an oxidation state: in a salt it's usually smaller, and in an alloy it also counts how the atoms share the space.", "Our own script averages the atoms' charges, and gives any maximum of the density on a bond between two like atoms of a non-metal or metalloid to those atoms."], "caution": "The crystal's structure or ground state is in some doubt; see the notes after the results.", "values": {"mean_charges_e": {"Sr": 1.43, "Se": -1.54}, "mean_basin_volumes_Å3": {"Sr": 21.9, "Se": 41.9}, "electrons_outside_the_atoms_per_formula_unit": 0.88}, "structure": {"cell": {"a": 7.625, "b": 13.206, "c": 7.627, "beta": 109.5}, "sites": [["Sr", "4i", 0.252, 0, 0.7492], ["Sr", "8j", 0.2482, 0.3346, 0.7484], ["Se", "2a", 0, 0, 0], ["Se", "4g", 0, 0.3322, 0], ["Se", "4h", 0, 0.1665, 0.5]], "relaxed_in": "r²SCAN+rVV10", "starting_structure": "a guess, made by putting other elements into a known structure and scaling its cell"}, "ground_state": {"method": "r²SCAN+rVV10", "program": "our DFT code", "energy_above_hull_meV_per_atom": 43, "magnetic_order": "none"}, "notes_on_the_results": {"notes": ["The density has maxima away from the nuclei, whose 0.88 electrons per formula unit belong to no atom.", "The basins leave out 6% of the cell, where the density is under 0.001 electrons per bohr³ or belongs to no atom.", "The remaining notes are on the crystal's structure and ground state.", "In r²SCAN+rVV10, a gap as narrow as this crystal's is often half the real one, or less."]}, "run_times": {"this_property": ["Our DFT code, r²SCAN+rVV10 single point with Bader charges (11 atoms, 96 k-points): 14 s on 16 vCPUs (AMD EPYC)."]}}